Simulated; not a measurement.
{"subject": "Diffusion of H as an interstitial along the (10-12) twin boundary of TaN (WC type)", "series": ["Interstitials diffusing along the (10-12) twin boundary of TaN (WC type), in which the moving element changes", "Diffusion of H as an interstitial along grain boundaries of TaN (WC type), in which the boundary changes"], "method": "Plane-wave PAW r²SCAN, at a cutoff of 510 eV, with no spin–orbit coupling, zero-point energy, tunnelling or entropy. The periodic cell has 176 sites and one defect, 8.3 Å from its images. Its size is fixed, as are the atoms at its second boundary, 14.3 Å away. The perfect crystal's cell has 128 sites, and meshes that are about as dense. A learned potential proposed the defect's forms and the hops between them, some of several atoms at once, within about 4.5 Å of the boundary. An optimiser of ours then relaxed on r²SCAN's forces the forms that might be lowest, and the forms and saddles of the lowest routes, aiming at 0.03 eV/Å, on 5 k-points and with a Gaussian smearing of 0.25 eV. Those runs had no spin. Hops in which atoms pass from site to site in a ring round the cell were left out. Each relaxed hop was traced from end to end, in steps that move no atom by more than about 0.7 Å, so a short one may have no points but its ends and its top. No frequencies were calculated. Each energy is a single point on 29 k-points, with a search for lower electronic states, extrapolated from a smearing of 0.15 eV. There the program solves a few k-points and interpolates to the rest, and the search's trials take a coarser mesh. The other methods are such single points on r²SCAN's deciding structures, on 29 k-points, scaled to their own volume of TaN: PBEsol (480 eV, lengths × 0.9954) and RPBE (480 eV, lengths × 1.0098). Lengths, charges and moments are r²SCAN's. A route is a chain of hops that carries H on without end, at least partly along the named direction, and its migration barrier is its highest point over that defect's lowest form. Each migration barrier counts from the lowest state in its own cell, so where the boundary binds the mover it can have a higher one than the crystal and still carry more.", "known_errors": "In random cases without a gap, a second search, twice as hard and on another potential, changed the easiest direction's value by 0.03 eV on average (2% of the mean value), and by over 0.1 eV in 4 of 32, and the other direction's by 0.02 eV on average (1% of the mean value), and by over 0.1 eV in 3 of 32. In tests, mostly of metals' grain boundaries, a new search in a cell of about twice the area changed the easiest direction's value by 0.15 eV on average (8% of the mean value), and by over 0.1 eV in 7 of 12, and the other direction's by 0.13 eV on average (6% of the mean value), and by over 0.1 eV in 3 of 11. One ordered boundary or interface at 0 K isn't a real one, which is more disordered and has many routes.", "lab_check": "Too few measurements could be compared to pass or fail our migration barriers in conducting compounds. The mean error of r²SCAN was 1.56 eV for 3 loosely measured activation energies of guests in films of TiN (205% of their size, with all of ours too high). Such measurements disagree widely, and a film may have open gaps between its grains.", "clean_boundary": {"method": "r²SCAN", "crystal": "WC type", "disorientation_deg": 82.25, "energy_J_m2": 1.331, "excess_volume_A": 0.49, "work_of_separation_J_m2": 5.27, "roomiest_hole_radius_A": 2.19, "roomiest_hole_radius_in_the_bulk_A": 1.84, "repeat_in_coincidence_cells": 1, "found_by": "A search of 13,492 trials on interatomic potentials, ranked by the learned PET-MAD, varied the grains' slide, the boundary's number of atoms and its repeat, at the crystal's composition. r²SCAN relaxed the lowest candidates, and this is the lowest of those that ended soundly, or the simplest that ties with it."}, "in_the_perfect_crystal": [{"defect": "H as an interstitial", "searched": {"PET-MAD": {"starts": 31, "forms": 3, "paths": 25}, "r²SCAN": {"forms": 1, "paths": 2, "further_tops_looked_at": 4}}, "forms": [{"form": "A", "H": {"neighbours_A": {"Ta": [1.76, 1.76, 1.76], "N": [2.25, 2.25, 2.25, 2.25, 2.25, 2.25]}, "next_atom_beyond_those_A": 3.35, "Voronoi_volume_A3": 7.1, "Bader_charge_e": -0.49}, "over_the_lowest_form_eV": {"r²SCAN": 0.0}}], "main_hops": [{"hop": 1, "between_forms": ["A", "A"], "atoms_that_move_A": [["H", 2.88]], "H_at_the_top": {"neighbours_A": {"N": [1.1]}, "next_atom_beyond_those_A": 2.05, "Voronoi_volume_A3": 6.6, "Bader_charge_e": 0.31}, "top_over_its_two_ends_eV": {"r²SCAN": [1.81, 1.81]}, "top_over_the_lowest_form_eV": {"r²SCAN": 1.81}}], "lowest_route_in_any_direction": {"hops_in_a_repeat": 1, "repeat_A": 2.88, "highest_hop": 1, "migration_barrier_eV": {"r²SCAN": 1.81, "PBEsol": 1.55, "RPBE": 1.65}}}], "at_the_boundary": [{"defect": "H as an interstitial", "searched": {"PET-MAD": {"starts": 120, "forms": 20, "paths": 146}, "r²SCAN": {"forms": 4, "paths": 4, "further_tops_looked_at": 6}}, "forms": [{"form": "A", "H": {"height_A": 0.59, "neighbours_A": {"Ta": [1.93, 2.02, 2.02, 2.28], "N": [2.36, 2.36, 2.49, 2.49]}, "next_atom_beyond_those_A": 2.96, "Voronoi_volume_A3": 10.9, "Bader_charge_e": -0.6}, "over_the_lowest_form_eV": {"r²SCAN": 0.0}}, {"form": "B", "H": {"height_A": 0.56, "neighbours_A": {"Ta": [1.96, 2.11, 2.11]}, "next_atom_beyond_those_A": 2.41, "Voronoi_volume_A3": 10.7, "Bader_charge_e": -0.62}, "over_the_lowest_form_eV": {"r²SCAN": 0.41}}, {"form": "C", "H": {"height_A": 1.27, "neighbours_A": {"N": [1.04]}, "next_atom_beyond_those_A": 1.97, "Voronoi_volume_A3": 7.3, "Bader_charge_e": 0.38}, "over_the_lowest_form_eV": {"r²SCAN": 1.59}}], "main_hops": [{"hop": 1, "between_forms": ["A", "B"], "atoms_that_move_A": [["H", 1.92]], "H_at_the_top": {"height_A": 0.16, "neighbours_A": {"Ta": [1.87, 1.98]}, "next_atom_beyond_those_A": 2.23, "Voronoi_volume_A3": 11.5, "Bader_charge_e": -0.63}, "top_over_its_two_ends_eV": {"r²SCAN": [0.65, 0.24]}, "top_over_the_lowest_form_eV": {"r²SCAN": 0.65}}, {"hop": 2, "between_forms": ["A", "C"], "atoms_that_move_A": [["H", 2.92]], "H_at_the_top": {"height_A": 0.72, "neighbours_A": {"N": [1.24]}, "next_atom_beyond_those_A": 1.86, "Voronoi_volume_A3": 7.7, "Bader_charge_e": -0.06}, "top_over_its_two_ends_eV": {"r²SCAN": [2.23, 0.64]}, "top_over_the_lowest_form_eV": {"r²SCAN": 2.23}}, {"hop": 3, "between_forms": ["B", "C"], "atoms_that_move_A": [["H", 3.49]], "H_at_the_top": {"height_A": 0.63, "neighbours_A": {"N": [1.35]}, "next_atom_beyond_those_A": 1.89, "Voronoi_volume_A3": 6.6, "Bader_charge_e": -0.08}, "top_over_its_two_ends_eV": {"r²SCAN": [2.1, 0.91]}, "top_over_the_lowest_form_eV": {"r²SCAN": 2.5}}], "lowest_route_along_[1-210]": {"hops_in_a_repeat": 2, "repeat_A": {"[1-210]": 2.94, "[10-1-1]": 0.0}, "highest_hop": 1, "migration_barrier_eV": {"r²SCAN": 0.65, "PBEsol": 0.54, "RPBE": 0.57}}, "lowest_route_along_[10-1-1]": {"hops_in_a_repeat": 3, "repeat_A": {"[1-210]": 2.94, "[10-1-1]": 5.85}, "highest_hop": 3, "migration_barrier_eV": {"r²SCAN": 2.5, "PBEsol": 2.31, "RPBE": 2.29}}}], "result": {"in the perfect crystal": {"migration_barrier_eV": {"r²SCAN": 1.81, "PBEsol": 1.55, "RPBE": 1.65}}, "along [1-210]": {"migration_barrier_eV": {"r²SCAN": 0.65, "PBEsol": 0.54, "RPBE": 0.57}}, "along [10-1-1]": {"migration_barrier_eV": {"r²SCAN": 2.5, "PBEsol": 2.31, "RPBE": 2.29}}, "segregation_energy_eV_negative_if_bound": {"r²SCAN": -1.31, "PBEsol": -1.33, "RPBE": -1.22}, "easiest_top_over_the_lowest_state_in_the_perfect_crystal_eV": {"r²SCAN": -0.66, "PBEsol": -0.79, "RPBE": -0.65}, "easiest_direction_less_the_perfect_crystal_eV": {"r²SCAN": -1.17, "PBEsol": -1.01, "RPBE": -1.09}, "agreement": "The methods agree on the sign. In r²SCAN, PBEsol and RPBE the migration barrier is lower along the boundary. They span 0.16 eV, or 14% of the largest.", "with_the_segregation_energy_counted": {"about": "That difference plus the segregation energy is the change in the activation energy of the flux that this defect carries, while it's dilute and in equilibrium with the perfect crystal. A strongly bound one soon fills its sites, and then gains less. Another defect may carry more.", "easiest_direction_less_the_perfect_crystal_eV": {"r²SCAN": -2.48, "PBEsol": -2.34, "RPBE": -2.3}, "agreement": "The methods agree on the sign. In r²SCAN, PBEsol and RPBE that flux has a lower activation energy along the boundary. They span 0.18 eV, or 7% of the largest."}, "log10_rates": {"about": "The common logarithm of (kT/h) exp(−E/kT), per second, with that migration barrier as E. The prefactor is assumed, and entropies and correlation are left out, so it may be off by a few powers of ten. It's for a defect that is already there.", "at_100_C": {"easiest direction": {"r²SCAN": 4.1, "PBEsol": 5.6, "RPBE": 5.2, "spread": 1.5}, "perfect crystal": {"r²SCAN": -11.6, "PBEsol": -8.0, "RPBE": -9.4, "spread": 3.6}}, "at_400_C": {"easiest direction": {"r²SCAN": 8.3, "PBEsol": 9.1, "RPBE": 8.9, "spread": 0.8}, "perfect crystal": {"r²SCAN": -0.4, "PBEsol": 1.5, "RPBE": 0.8, "spread": 1.9}}}}, "structures": {"of": "H as an interstitial, at the boundary, relaxed in r²SCAN", "cell_A": [[5.873, 5.8473, 0.0], [-5.873, 5.8473, 0.0], [0.0, 0.0, 28.5803]], "boundary_at_z_A": 14.29, "symbols": "N Ta N Ta N Ta N Ta N Ta N Ta N Ta N Ta N Ta N Ta N Ta N Ta N Ta N Ta N Ta N Ta N Ta N Ta N Ta N Ta N Ta N Ta N Ta N Ta N Ta N Ta N Ta N Ta N Ta N Ta N Ta N Ta N Ta N Ta N Ta N Ta N Ta N Ta N Ta N Ta N Ta N Ta N Ta N Ta N Ta N Ta N Ta N Ta N Ta N Ta N Ta N Ta N Ta N Ta N Ta N Ta N Ta N Ta N Ta N Ta N Ta N Ta N Ta N Ta N Ta N Ta N Ta N Ta N Ta N Ta N Ta N Ta N Ta N Ta N Ta N Ta N Ta N Ta N Ta N Ta N Ta N Ta N Ta N Ta N Ta N Ta N Ta N Ta H", "lowest_form_A": [[-2.94, 6.3, 0.2], [-1.47, 10.4, 0.21], [-2.94, 9.8, 1.61], [-2.94, 7.7, 1.79], [-1.47, 10.99, 26.83], [-1.47, 7.28, 27.57], [0.0, 0.46, 0.2], [1.47, 4.55, 0.21], [-0.0, 3.95, 1.61], [0.0, 1.85, 1.79], [1.47, 5.14, 26.83], [1.47, 1.44, 27.57], [-0.0, 6.3, 0.2], [1.47, 10.4, 0.21], [-0.0, 9.8, 1.61], [-0.0, 7.7, 1.79], [1.47, 10.99, 26.83], [1.47, 7.28, 27.57], [2.94, 6.3, 0.2], [4.4, 10.4, 0.21], [2.94, 9.8, 1.61], [2.94, 7.7, 1.79], [4.4, 10.99, 26.83], [4.4, 7.28, 27.57], [-1.47, 6.34, 2.82], [-1.47, 9.98, 3.14], [-2.94, 8.54, 4.0], [-2.94, 6.38, 4.38], [-1.47, 10.77, 5.24], [-1.47, 8.59, 5.65], [-2.94, 7.13, 6.49], [-2.94, 10.8, 6.9], [-1.47, 9.35, 7.75], [-1.47, 7.17, 8.16], [-2.94, 11.56, 8.99], [-2.94, 9.38, 9.42], [-1.47, 7.94, 10.25], [-1.47, 11.59, 10.66], [-2.94, 10.16, 11.53], [-2.94, 7.98, 11.96], [-1.47, 6.54, 12.54], [-1.47, 10.25, 13.27], [-2.93, 11.25, 14.5], [-1.47, 7.14, 14.5], [-2.94, 7.74, 15.9], [-2.91, 9.86, 16.1], [-1.47, 11.2, 17.12], [-1.47, 7.56, 17.44], [-2.94, 9.0, 18.3], [-2.94, 11.17, 18.68], [-1.47, 6.78, 19.53], [-1.47, 8.96, 19.95], [-2.94, 10.41, 20.79], [-2.94, 6.74, 21.2], [-1.47, 8.19, 22.05], [-1.47, 10.37, 22.46], [-2.94, 5.98, 23.29], [-2.94, 8.16, 23.72], [-1.47, 9.6, 24.55], [-1.47, 5.95, 24.96], [-2.94, 7.38, 25.83], [-2.94, 9.56, 26.25], [1.47, 0.49, 2.82], [1.47, 4.14, 3.14], [0.0, 2.69, 4.0], [0.0, 0.53, 4.38], [1.47, 4.92, 5.24], [1.47, 2.74, 5.65], [0.0, 1.28, 6.49], [-0.0, 4.95, 6.9], [1.47, 3.5, 7.75], [1.47, 1.32, 8.16], [-0.0, 5.72, 8.99], [0.0, 3.53, 9.42], [1.47, 2.09, 10.26], [1.47, 5.75, 10.64], [0.0, 4.31, 11.53], [0.0, 2.13, 11.96], [1.47, 0.68, 12.53], [1.47, 4.44, 13.24], [-0.0, 5.4, 14.5], [1.47, 1.17, 14.51], [0.0, 1.89, 15.9], [-0.03, 4.01, 16.1], [1.47, 5.36, 17.12], [1.47, 1.72, 17.44], [-0.0, 3.16, 18.3], [0.0, 5.32, 18.68], [1.47, 0.93, 19.53], [1.47, 3.11, 19.95], [-0.0, 4.56, 20.79], [0.0, 0.89, 21.2], [1.47, 2.34, 22.05], [1.47, 4.53, 22.46], [0.0, 0.13, 23.29], [0.0, 2.31, 23.72], [1.47, 3.75, 24.55], [1.47, 0.1, 24.95], [0.0, 1.54, 25.83], [0.0, 3.71, 26.25], [1.47, 6.34, 2.82], [1.47, 9.98, 3.14], [0.0, 8.54, 4.0], [0.0, 6.38, 4.38], [1.47, 10.77, 5.24], [1.47, 8.59, 5.65], [-0.0, 7.13, 6.49], [0.0, 10.8, 6.9], [1.47, 9.35, 7.75], [1.47, 7.17, 8.15], [-0.0, 11.56, 9.0], [-0.0, 9.38, 9.42], [1.47, 7.94, 10.25], [1.47, 11.58, 10.66], [0.0, 10.15, 11.53], [-0.0, 7.97, 11.95], [1.47, 6.54, 12.54], [1.47, 10.23, 13.26], [0.0, 11.23, 14.5], [1.47, 7.15, 14.49], [-0.0, 7.74, 15.9], [-0.0, 9.84, 16.09], [1.47, 11.22, 17.11], [1.47, 7.56, 17.44], [0.0, 9.0, 18.3], [0.0, 11.17, 18.68], [1.47, 6.78, 19.54], [1.47, 8.96, 19.95], [0.0, 10.41, 20.79], [-0.0, 6.74, 21.2], [1.47, 8.19, 22.05], [1.47, 10.37, 22.46], [0.0, 5.98, 23.3], [0.0, 8.16, 23.72], [1.47, 9.6, 24.55], [1.47, 5.95, 24.96], [0.0, 7.38, 25.83], [0.0, 9.56, 26.25], [4.4, 6.34, 2.82], [4.4, 9.98, 3.14], [2.94, 8.54, 4.0], [2.94, 6.38, 4.38], [4.4, 10.77, 5.24], [4.4, 8.59, 5.65], [2.94, 7.13, 6.49], [2.94, 10.8, 6.9], [4.4, 9.35, 7.75], [4.4, 7.17, 8.16], [2.94, 11.56, 9.0], [2.94, 9.38, 9.42], [4.41, 7.94, 10.25], [4.4, 11.59, 10.66], [2.94, 10.15, 11.53], [2.94, 7.97, 11.95], [4.41, 6.54, 12.54], [4.41, 10.25, 13.27], [2.93, 11.23, 14.5], [4.4, 7.14, 14.5], [2.94, 7.74, 15.9], [2.94, 9.84, 16.09], [4.4, 11.2, 17.12], [4.4, 7.56, 17.44], [2.94, 9.0, 18.3], [2.93, 11.17, 18.68], [4.4, 6.78, 19.53], [4.4, 8.96, 19.95], [2.94, 10.41, 20.79], [2.94, 6.74, 21.2], [4.4, 8.19, 22.05], [4.4, 10.37, 22.46], [2.94, 5.98, 23.3], [2.94, 8.16, 23.72], [4.4, 9.6, 24.55], [4.4, 5.95, 24.96], [2.94, 7.38, 25.83], [2.94, 9.56, 26.25], [1.47, 3.43, 14.88]], "top_of_the_easiest_route_A": [[-2.94, 6.3, 0.2], [-1.47, 10.4, 0.21], [-2.94, 9.8, 1.61], [-2.94, 7.7, 1.79], [-1.47, 10.99, 26.83], [-1.47, 7.28, 27.57], [0.0, 0.46, 0.2], [1.47, 4.55, 0.21], [0.0, 3.95, 1.61], [0.0, 1.85, 1.79], [1.47, 5.14, 26.83], [1.47, 1.44, 27.57], [0.0, 6.3, 0.2], [1.47, 10.4, 0.21], [0.0, 9.8, 1.61], [0.0, 7.7, 1.79], [1.47, 10.99, 26.83], [1.47, 7.28, 27.57], [2.94, 6.3, 0.2], [4.4, 10.4, 0.21], [2.94, 9.8, 1.61], [2.94, 7.7, 1.79], [4.4, 10.99, 26.83], [4.4, 7.28, 27.57], [-1.47, 6.34, 2.82], [-1.47, 9.98, 3.14], [-2.94, 8.54, 4.0], [-2.94, 6.38, 4.38], [-1.47, 10.77, 5.24], [-1.47, 8.59, 5.65], [-2.94, 7.14, 6.49], [-2.94, 10.8, 6.9], [-1.47, 9.35, 7.75], [-1.47, 7.17, 8.16], [-2.93, 11.57, 9.0], [-2.94, 9.38, 9.42], [-1.47, 7.94, 10.25], [-1.47, 11.59, 10.66], [-2.93, 10.16, 11.52], [-2.94, 7.98, 11.95], [-1.47, 6.54, 12.54], [-1.46, 10.23, 13.26], [-2.94, 11.22, 14.5], [-1.47, 7.15, 14.5], [-2.94, 7.74, 15.9], [-2.91, 9.85, 16.1], [-1.47, 11.2, 17.12], [-1.47, 7.56, 17.44], [-2.94, 9.0, 18.3], [-2.94, 11.17, 18.68], [-1.47, 6.77, 19.53], [-1.47, 8.95, 19.95], [-2.94, 10.41, 20.79], [-2.94, 6.74, 21.2], [-1.47, 8.19, 22.05], [-1.47, 10.37, 22.46], [-2.94, 5.97, 23.29], [-2.94, 8.16, 23.72], [-1.47, 9.6, 24.55], [-1.47, 5.95, 24.95], [-2.94, 7.38, 25.83], [-2.94, 9.55, 26.25], [1.47, 0.49, 2.82], [1.47, 4.14, 3.14], [0.0, 2.7, 4.0], [0.0, 0.53, 4.38], [1.47, 4.92, 5.24], [1.47, 2.74, 5.65], [0.0, 1.29, 6.49], [0.0, 4.96, 6.9], [1.47, 3.5, 7.75], [1.47, 1.32, 8.16], [0.0, 5.72, 9.0], [0.0, 3.53, 9.42], [1.47, 2.09, 10.26], [1.47, 5.75, 10.65], [-0.0, 4.31, 11.53], [-0.0, 2.14, 11.98], [1.47, 0.7, 12.54], [1.48, 4.44, 13.23], [0.0, 5.38, 14.49], [1.47, 1.15, 14.54], [-0.01, 1.87, 15.91], [-0.02, 4.0, 16.09], [1.47, 5.36, 17.12], [1.46, 1.72, 17.44], [-0.0, 3.15, 18.3], [-0.0, 5.32, 18.68], [1.47, 0.93, 19.53], [1.47, 3.11, 19.95], [-0.0, 4.56, 20.79], [-0.0, 0.89, 21.2], [1.47, 2.34, 22.05], [1.47, 4.52, 22.46], [-0.0, 0.13, 23.29], [-0.0, 2.31, 23.72], [1.47, 3.75, 24.55], [1.47, 0.1, 24.95], [-0.0, 1.54, 25.83], [0.0, 3.71, 26.25], [1.47, 6.34, 2.82], [1.47, 9.98, 3.14], [0.0, 8.54, 4.0], [0.0, 6.38, 4.38], [1.47, 10.77, 5.24], [1.47, 8.59, 5.65], [0.0, 7.14, 6.49], [0.0, 10.8, 6.9], [1.47, 9.35, 7.75], [1.47, 7.17, 8.16], [0.0, 11.57, 9.0], [0.0, 9.38, 9.42], [1.47, 7.94, 10.25], [1.47, 11.59, 10.66], [0.0, 10.15, 11.53], [0.0, 7.98, 11.95], [1.47, 6.54, 12.54], [1.46, 10.23, 13.25], [-0.0, 11.21, 14.5], [1.46, 7.14, 14.5], [-0.0, 7.73, 15.91], [-0.0, 9.83, 16.09], [1.47, 11.21, 17.1], [1.46, 7.55, 17.44], [-0.0, 9.0, 18.3], [-0.0, 11.17, 18.68], [1.46, 6.77, 19.54], [1.46, 8.95, 19.95], [-0.0, 10.41, 20.79], [-0.0, 6.74, 21.2], [1.47, 8.19, 22.05], [1.47, 10.37, 22.45], [-0.0, 5.97, 23.29], [-0.0, 8.16, 23.72], [1.47, 9.6, 24.55], [1.47, 5.95, 24.96], [-0.0, 7.38, 25.83], [0.0, 9.55, 26.25], [4.4, 6.34, 2.82], [4.4, 9.98, 3.14], [2.94, 8.54, 4.0], [2.94, 6.38, 4.38], [4.4, 10.77, 5.24], [4.41, 8.59, 5.65], [2.94, 7.14, 6.49], [2.94, 10.8, 6.9], [4.41, 9.35, 7.75], [4.41, 7.17, 8.16], [2.94, 11.57, 9.0], [2.94, 9.38, 9.42], [4.42, 7.94, 10.26], [4.4, 11.59, 10.66], [2.94, 10.15, 11.53], [2.94, 7.98, 11.96], [4.4, 6.54, 12.55], [4.39, 10.27, 13.27], [2.93, 11.22, 14.5], [4.39, 7.08, 14.52], [2.93, 7.73, 15.91], [2.94, 9.83, 16.09], [4.4, 11.2, 17.11], [4.4, 7.56, 17.45], [2.93, 9.0, 18.3], [2.93, 11.17, 18.68], [4.4, 6.77, 19.54], [4.4, 8.95, 19.95], [2.93, 10.41, 20.79], [2.93, 6.74, 21.2], [4.4, 8.19, 22.05], [4.4, 10.37, 22.46], [2.94, 5.97, 23.3], [2.94, 8.16, 23.72], [4.4, 9.6, 24.55], [4.4, 5.95, 24.95], [2.94, 7.38, 25.83], [2.94, 9.55, 26.25], [0.78, 2.96, 14.13]]}, "run_times": ["search for forms and paths on the learned potential PET-MAD, 2 runs (129 to 177 atoms): 25 to 2,916 s each on 16 vCPUs (AMD EPYC, Intel Xeon).", "r²SCAN relaxations of forms, paths and saddles in the DFT code, 8 runs (129 to 177 atoms): 14 to 136 s each on one H100.", "force constants on the learned potential PET-MAD, from which DFT's optimiser starts, 6 runs (129 to 177 atoms): 34 to 98 s each on 8 vCPUs (AMD EPYC, Intel Xeon).", "search for forms and paths on the learned potential PET-MAD, 10 runs (129 to 177 atoms): 2 to 801 s each on 8 vCPUs (AMD EPYC, Intel Xeon).", "r²SCAN single point, with a search for lower electronic states, in the DFT code, 8 runs (129 to 177 atoms): 43 to 69 s each on one H100.", "PBEsol stresses of the perfect crystal, for its lattice, in the DFT code (2 atoms): 7 s on 16 vCPUs (AMD EPYC).", "PBEsol single point, with a search for lower electronic states, in the DFT code, 5 runs (129 to 177 atoms): 27 to 39 s each on one H100.", "RPBE stresses of the perfect crystal, for its lattice, in the DFT code (2 atoms): 10 s on 16 vCPUs (AMD EPYC).", "RPBE single point, with a search for lower electronic states, in the DFT code, 5 runs (129 to 177 atoms): 25 to 41 s each on one H100.", "r²SCAN single point, with a search for lower electronic states, in the DFT code, 2 runs (128 to 176 atoms): 491 to 1,677 s each on 16 vCPUs (AMD EPYC, Intel Xeon 6975P-C).", "PBEsol single point, with a search for lower electronic states, in the DFT code, 2 runs (128 to 176 atoms): 308 to 1,180 s each on 16 vCPUs (AMD EPYC, Intel Xeon 6975P-C).", "RPBE single point, with a search for lower electronic states, in the DFT code, 2 runs (128 to 176 atoms): 261 to 1,127 s each on 16 vCPUs (AMD EPYC, Intel Xeon 6975P-C).", "r²SCAN relaxations of forms, paths and saddles in the DFT code, 4 runs (129 atoms): 542 to 3,660 s each on 8 vCPUs (AMD EPYC 9755, Intel Xeon)."]}